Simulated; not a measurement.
{"formula": "Fr2TlPdF6", "space_group": "Fm-3m", "property": "magnetic ordering temperature, exchange couplings and magnons", "method": {"name": "r²SCAN fit to collinear orders' energies, with a classical Monte Carlo", "program": "The DFT code and UppASD 6.0.2", "known_error": "On insulators in our tests, it came within a quarter of the measured ordering temperature for 8 of 17, and was mostly too high."}, "notes": ["These values belong to the calculated collinear order, which may well not be the real one, and another order would have others.", "The couplings are from the energies of collinear orders, with the relaxed crystal held. 10 runs were made, in cells of up to 40 atoms. The k-meshes have 24 to 75 points. The order's distortion, which is averaged out of the structure, is left out of these runs too. It lowers the calculated order, so the model can understate that order's stability and its ordering temperature.", "The Curie–Weiss temperature is much rougher than an ordering temperature, and can have the wrong sign where couplings compete.", "With the same couplings, quantum spins S would have mean-field and Curie–Weiss temperatures (S + 1)/S times as large as these classical ones.", "The values leave out spin–orbit coupling.", "The remaining notes are on the crystal's structure and ground state.", "Nearly all the compounds of Fr from which the hull is built are copies of like elements' compounds, so a missing competing phase is likelier than usual.", "r²SCAN can choose the wrong magnetic order, or give one to a crystal that really has none."], "caution": "Some of these results are doubtful; see the notes after them.", "structure": {"cell": {"a": 9.345}, "sites": [["Fr", "8c", 0.25, 0.25, 0.25], ["Tl", "4a", 0, 0, 0], ["Pd", "4b", 0.5, 0.5, 0.5], ["F", "24e", 0.2804, 0, 0]], "relaxed_in": "r²SCAN", "starting_structure": "a guess, made by putting other elements into another crystal's structure, with its cell estimated from like compounds, by learned potentials and a fit to DFT's volumes"}, "values": {"neel_temperature_K": null}, "ground_state": {"method": "r²SCAN", "program": "dft", "energy_above_hull_meV_per_atom": 18, "magnetic_order": "antiferromagnetic", "kind_of_order_is_decided_in_this_method": false}, "notes_on_the_results": {"notes": ["The fit is too poor for any of the figures below to be given as a value. Such a misfit comes from couplings of more than two spins, from orbitals that are filled differently in different orders, or from longer couplings than could be fitted.", "They are fitted to E = −Σ J e·e over pairs of unit vectors, so a positive J favours parallel spins. There are 2 couplings, out to 9.3 Å, which take in those of longer bonds. The fit misses the energies by 4.0 meV per spin, where those energies span 64 meV per spin. The spins are Pd 1.0 μB, by the orders' net moments.", "The chief couplings in meV, each with the first atom's number of such neighbours and how their spins lie: Pd–Pd +3.52 (12 at 6.61 Å, 67% opposed), +6.80 (6 at 9.35 Å, parallel).", "All of one atom's couplings add up to: Pd +26.7 meV. In such a sum each counts as positive where it favours this order. In the model, parallel spins lie 28 meV per spin below this order, with the structure held.", "Cooled in UppASD, the model ends in another collinear order, 28 meV per spin below this order. That gain is 67.8% of the cooled state's energy. In that state the Pd–Pd pairs at 6.61 Å that are opposed in this order have a mean cosine of +1.00.", "In a classical Monte Carlo (UppASD) the cooled state orders at 275 K, against 321 K in mean field. That state isn't the collinear order that was calculated. The order's stiffness depends on distant couplings, which stand in for all longer ones, so the Monte Carlo's figure is rough. The Curie–Weiss temperature is +321 K for these classical spins.", "The remaining notes are on the crystal's structure and ground state.", "The magnetic order is undecided, since the lowest states are too close to rank with confidence.", "A distortion to a lower symmetry strains the crystal by up to 2.4% and shifts atoms by up to 0.09 Å, which is averaged out in the structure that is given.", "Without a U, the gap in r²SCAN of a compound with moments on an open d shell can be several times too narrow."]}, "run_times": {"this_property": ["r²SCAN single point, 4 runs (20 atoms, spin-polarised): from 48 s (49 k-points) to 86 s (75 k-points) on 4 vCPUs (Intel Xeon), summing to 4.5 min.", "r²SCAN single point, 6 runs (40 atoms, spin-polarised): from 46 s (3×3×3 k-mesh) to 2.3 min (45 k-points) on 16 vCPUs (Intel Xeon), summing to 9.0 min.", "UppASD, classical Heisenberg Monte Carlo temperature scan with the model's ground state (2 spins and 18 couplings per cell, supercells of some thousands of spins): 16 s on 16 vCPUs (Intel Xeon).", "Together these used 2.8 vCPU-hours."]}}